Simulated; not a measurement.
{"material": "P-3m1 SbTe(0001) on C2/c BiVO₄(010)", "family": "junctions of semiconductors and insulators", "design": {"substrate": "BiVO4", "film": "SbTe", "fit": 1}, "method": "Our DFT code. r²SCAN+rVV10 with PAW at 480 eV and a dipole correction, on two stoichiometric slabs that meet at one interface, in vacuum. A metal's slab is about 12 Å thick, and another's about 18 to 22 Å, or less in the densest crystals. The learned potential PET-MAD, with D3, thins the strained film, relaxes each slab's far face, and searches the placings of a few stored endings. It moves a magnetic metal, and some other magnets, only as a whole, and those thin as a usual metal does. For up to three pairs of endings, DFT then relaxes up to 6 Å on each side of the interface, with the rest of the film rigid, and the same atoms of each slab alone. The values are those of the pair with the highest work of separation less the cost of its two cuts, which is the potential's less what the bare slabs gain in DFT. Band edges are the unstrained bulk crystals' in HSE06, plus spin–orbit shifts from r²SCAN in VASP where an element is as heavy as Cu (in a magnet, only with Se, Br, Te or I). They are lined up by the atoms' potentials in each slab's middle, and followed to the interface along any field there. Where a metal's carriers enter r²SCAN's own bands, they are read just behind the relaxed atoms. The crystals were relaxed once beforehand in VASP's r²SCAN+rVV10, and PET-MAD ranked their faces.", "check_against_measurements": {"summary": "The valence offsets were compared with published measurements on 103 pairs, whatever face was measured, and the conduction offsets on 40, many of them derived from measured gaps. They were 0.91 and 0.93 eV off (root mean square). Half of the valence offsets were within 0.38 eV, but 19 missed by over 1 eV, and the worst by 3.9 eV. Sorted afterwards, those with a face that is said to be made neutral by a partly filled plane, or with a warning of a field, did no better than predicting no change, and those with a gap of over 6 eV were about 1.2 eV off. The work and the dipole are unchecked. About a fifth of the library was added after this comparison: most of its magnets, ordered alloys and semimetals, every crystal of over 24 atoms, and those with Pr, Nd or a noble gas.", "properties": {"valence offset": {"bar": "missed, with a mean error in a change of 0.92 eV, against a bar of 0.35 and 1.76 for predicting no change", "least_change_taken_as_resolved": "0.95 eV"}, "conduction offset": {"bar": "missed, with a mean error in a change of 0.70 eV, against a bar of 0.35 and 1.42 for predicting no change", "least_change_taken_as_resolved": "0.95 eV"}}}, "known_limit": "Our DFT code often warns that a k-mesh, which is shifted off Γ, lacks the crystal's symmetry. For 107 bulk crystals with that warning, the HSE06 gaps were within 0.1 eV of VASP's. Its effect on the slabs is untested.", "no_result": "The band edges of bulk SbTe couldn't be calculated, so no DFT was run on the interface. The electrons did not reach self-consistency.", "run_times": ["structure search with the learned potential PET-MAD and D3 (204 atoms): 427 s on 16 vCPUs (Intel Xeon).", "r²SCAN+rVV10 potentials and edges of a bulk crystal in our DFT code, 2 runs (12 atoms): 6 to 7 s each on 16 vCPUs (AMD EPYC).", "HSE06 band edges of a bulk crystal in our DFT code, 2 runs (12 atoms): 14 to 38 s each on 16 vCPUs (AMD EPYC)."]}